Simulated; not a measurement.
{"formula": "NiPd2Pt2", "space_group": "I4/mmm", "property": "plasma frequency and Fermi velocity", "method": {"name": "r²SCAN", "program": "The DFT code and BoltzTraP2 26.3.1", "known_error": "In our tests on 28 metals, its plasma frequencies missed the measured ones by 13% in the median and were mostly too high, most of all in the magnets Fe and FeSn, at 1.7 and 2.6 times the measured."}, "notes": ["BoltzTraP2 interpolated the bands from 641 irreducible k-points. The sums over the Fermi surface are at 300 K, without spin–orbit coupling. The plasma frequency is Drude's, unscreened. All electrons are taken to have one mean free path λ, which isn't calculated. Correlations that make electrons heavier are left out.", "These are the figures of the magnetic order that is given, and can change much with that order.", "The remaining notes are on the crystal's structure and ground state.", "r²SCAN can give a metal moments that are too large, or that the real one lacks, and can choose the wrong order."], "structure": {"cell": {"a": 2.737, "c": 19.079}, "sites": [["Ni", "2a", 0, 0, 0], ["Pd", "4e", 0, 0, 0.1972], ["Pt", "4e", 0, 0, 0.4093]], "relaxed_in": "r²SCAN", "starting_structure": "a guess, made by putting other elements into another crystal's structure, and relaxing or resizing it with learned potentials"}, "values": {"plasma_frequency_eV": 6.62, "rms_fermi_velocity_1e5_m_per_s": 5.52, "resistivity_times_mean_free_path_1e-16_ohm_m2": 7.04, "lowest_plasma_frequency_eV": 5.64, "highest_plasma_frequency_eV": 7.06, "resistivity_times_mean_free_path_along_best_axis_1e-16_ohm_m2": 6.03, "resistivity_times_mean_free_path_along_worst_axis_1e-16_ohm_m2": 10.6, "spin_polarisation_of_current_percent": 10}, "ground_state": {"method": "r²SCAN", "program": "dft", "energy_above_hull_meV_per_atom": 0, "magnetic_order": "ferromagnetic"}, "notes_on_the_results": {"notes": ["The plasma frequency is 7.06 eV in the ab plane and 5.64 along c, with a root mean square of 6.62.", "The resistivity times λ is 6.03 × 10⁻¹⁶ Ω m² in the ab plane and 10.6 along c, with a harmonic mean of 7.04.", "The mean plasma frequency is 4.92 eV for the majority spin and 4.43 eV for the minority spin, which add in squares. In these sums the two spins have 0.21 and 0.57 states per eV and atom, with root-mean-square velocities of 7.84 and 4.33 × 10⁵ m/s. With one relaxation time, the current's spin polarisation is 10%, in favour of the majority spin."]}, "run_times": {"this_property": ["r²SCAN single point with band energies (5 atoms, 1,600 k-points, bands at 119 k-points, spin-polarised): 31 s on 4 vCPUs (AMD EPYC).", "r²SCAN single point with band energies, 4 runs (5 atoms, 1,600 k-points, spin-polarised): from 14 s (bands at 320 k-points) to 19 s (bands at 641 k-points) on 16 vCPUs (AMD EPYC), summing to 67 s.", "BoltzTraP2, band interpolation and Boltzmann transport, 3 runs (5 atoms, 20 bands): from 35 s (641 irreducible k-points) to 45 s (119 irreducible k-points) on 4 vCPUs (Intel Xeon), summing to 2.0 min.", "Together these used 28 vCPU-minutes."]}}